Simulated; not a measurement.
{"property": "local vibrational modes of a defect", "host": "4H-SiC", "formula": "SiC", "defect": "Mg on a site of Si paired with P on a site of Si", "symbol": "Mg_Si–P_Si", "charge": "0", "space_group_of_the_host": "P6_3mc", "series": ["Local modes of P on a site of Si paired with another defect, in 4H-SiC", "Local modes of Mg_Si–P_Si in 4H-SiC, by charge", "Local modes of Mg_Si–P_Si(0) across hosts"], "method": "Every value is calculated by DFT, and not measured, in the plane-wave PAW program VASP 6.6.1, and is in the meta-GGA r²SCAN unless it's under another method's name. The cell has 96 sites, on the lattice of r²SCAN in our DFT code, with one mean-value k-point, a cutoff of 500 eV and the PAW files C_GW_new, Mg, P_GW and Si. Each run began with a rough one in PBEsol. The form and spin that it starts from were the lowest at this charge in HSE06, in a search of many sites, shapes and spins in our DFT code, on an earlier build, in which this charge is stable for some Fermi levels. That leaves out states whose carrier spreads into the host's bands. Such a search misses a lower form in about 4% of cases. r²SCAN relaxed that start, and moved the light atom (P#1) by ±0.02 Å along three axes. The other force constants began as the perfect supercell's in r²SCAN, with guessed springs for new bonds. Those that a local mode needs were then calculated, by further moves along it, until at least 95% of it lay along calculated moves. That analysis is by our own code. To compare methods, the screened hybrid HSE06 and the GGAs PBEsol and RPBE were each set to relax the defect in that cell, and to move one light atom there along its stiffest axis. All keep that one lattice. Each method's own would change its values. There is no dispersion term, spin–orbit coupling, temperature or zero-point expansion of the lattice.", "lab_check": "For modes of heavier atoms, r²SCAN passed a check against 45 measured lines in semiconductors, with none in an oxide. It found no mode for one. Its harmonic values of the rest were 2.0% off on average and 9% at worst, and its changes between defects in one host were 8% off, with the right sign in 269 of the 270 that were over 3%. HSE06 was about 2% off, and PBEsol and RPBE 3 to 4% too low. Over both H and heavier atoms, 45 isotope shifts were 4.6% off. Most of the measured lines were read in abstracts, reviews and tables, and no mode in a gap of the host's bands was among them.", "known_error": "In 95 defects in oxides, nitrides and other crystals with wide gaps, a cell of about twice this size changed local modes by 0.5% on average and 2.6% at most, but for one that relaxed otherwise. A 2×2×2 k-mesh changed those of about 120 defects by 0.2% on average and 3% at most. Harder PAW files at 950 eV changed 115 defects' modes by 0.5% on average and 7% at most. Moving every atom changed three defects' by at most 0.2%. A mode near a band's edge can count as local in one cell and not in another, and one can be missed if it's weakly localised, above all in a gap, or if it lies mostly on a displaced neighbour. Under 1,000 cm⁻¹ HSE06's values, which come from its forces, are now and then rough. ", "definitions": "A local mode here lies outside the perfect crystal's phonon bands (over 1% above their top, or in a gap and 2.5% clear of them), and has at least 30% of its kinetic energy on the light atoms and their neighbours. The defect's other atoms may have modes of their own, which are given apart, and only where they were calculated and lie over 2% above the bands. The point group is that of the atoms within about 3 Å of the defect, to 0.05 Å. Modes that it makes degenerate are given as one, at their mean, since the cell's shape and its k-points can split them, and can lower the point group too. Wavenumbers are harmonic unless they're called anharmonic, and are for each element's commonest isotope. Whether a mode shows in infrared absorption or Raman scattering isn't calculated. A light atom's force constants and own wavenumbers are with every other atom held, along its three principal axes, and aren't lines of a spectrum. Its quartiles are those of the wavenumbers among which its kinetic energy along that axis is shared once all atoms move. Inside the host's bands these are rough, since they rest mostly on the perfect crystal's force constants, and are no sharp lines. A small v is a vacancy.", "structure_in_r²SCAN": {"shape": "One P lies on a 4-fold site of Si, with 4 C at 1.74 to 1.84 Å. One Mg lies on a 4-fold site of Si, with 4 C at 2.07 to 2.14 Å. Those two atoms are 3.09 Å apart.", "point_group": "C1", "atoms_Å": {"P#1": "0.000 0.000 0.000", "C#2": "0.122 1.607 -0.653", "C#3": "1.471 -0.902 -0.583", "C#4": "-1.510 -0.864 -0.592", "C#5": "-0.032 -0.007 1.839", "Mg#6": "-1.555 2.666 -0.001", "C#7": "-3.315 1.672 -0.689"}, "largest_force_left_eV/Å": 0.01}, "electrons_in_r²SCAN": {"net_spin_μB": 1, "moments_in_the_atoms'_spheres_μB": {"C#7": 0.26}, "least_gap_within_one_spin_at_the_k_point_eV": 0.3, "energies_of_other_net_spins_above_it_unrelaxed_eV": {"3 μB": 2.85}}, "top_of_the_host's_phonon_bands_in_r²SCAN": "956 cm⁻¹, from the force constants of a perfect cell of 160 sites. Those lack the long-range field of the longest longitudinal optical waves, which may lie higher, or in a gap. Without that field a gap among the optical bands can also close, and a mode in it then isn't listed.", "local_modes": "In r²SCAN none was found about P#1, whose motion is shared among the host's own modes, or only weakly localised.", "light_atoms_in_r²SCAN": [{"atom": "P#1", "neighbours_Å": {"C#2": 1.739, "C#3": 1.821, "C#4": 1.837, "C#5": 1.839}, "principal_axes": [{"axis": "-0.07 -0.93 0.36", "force_constant_eV/Å²": 35.9, "own_wavenumber_cm⁻¹": 562, "quartiles_cm⁻¹": [340, 440, 620]}, {"axis": "0.93 0.07 0.35", "force_constant_eV/Å²": 29.2, "own_wavenumber_cm⁻¹": 506, "quartiles_cm⁻¹": [340, 440, 590]}, {"axis": "-0.35 0.36 0.86", "force_constant_eV/Å²": 28.8, "own_wavenumber_cm⁻¹": 503, "quartiles_cm⁻¹": [340, 420, 580]}]}], "own_wavenumber_of_P#1_along_its_stiffest_axis": {"by_method_cm⁻¹": {"r²SCAN": 562, "HSE06": 569, "PBEsol": 552, "RPBE": 553}, "methods'_range_as_%_of_their_mean": 3.1}, "bonds_by_method_Å": {"P#1–C#2": {"r²SCAN": 1.739, "HSE06": 1.739, "PBEsol": 1.743, "RPBE": 1.746}}, "host_crystal": {"primitive_cell_Å": ["3.0779 0.0000 0.0000", "-1.5390 2.6655 0.0000", "0.0000 0.0000 10.0772"], "supercell_matrices": {"96 sites": [[4, 2, 0], [-2, 2, 0], [1, 2, 1]]}}, "run_times": ["r²SCAN relaxation, force constants and local modes, in VASP, in the small cell (96 atoms): 3,841 s on 16 vCPUs (AMD EPYC).", "HSE06 relaxation and displacements, in VASP, in the small cell (96 atoms): 2,163 s on 32 vCPUs (AMD EPYC).", "PBEsol relaxation and displacements, in VASP, in the small cell (96 atoms): 416 s on 16 vCPUs (AMD EPYC).", "RPBE relaxation and displacements, in VASP, in the small cell (96 atoms): 454 s on 16 vCPUs (AMD EPYC).", "r²SCAN single point at another spin, in VASP, in the small cell (96 atoms): 176 s on 16 vCPUs (AMD EPYC)."]}